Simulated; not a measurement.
{"material": "P4/nmm LaCuOS(001) on I2₁3 Hg₃S₂Cl₂(100)", "family": "junctions of semiconductors and insulators", "design": {"substrate": "Hg3S2Cl2", "film": "LaCuOS", "fit": 1}, "method": "One abrupt interface between two stoichiometric slabs in vacuum, at 0 K, with the film strained to the substrate. Indices are on the axes of each space group's standard setting. Each crystal was relaxed beforehand in r²SCAN+rVV10 in VASP. The learned potential PET-MAD ranked its faces and endings, and with D3 chose the arrangement, and but for magnetic metals and some other magnets set the film's thinning and inner displacements and each slab's far face, which DFT holds as they are. r²SCAN+rVV10 in our DFT code (PAW, 480 eV, dipole correction) relaxed up to 6 Å on each side of the interface, and the same atoms of each slab alone, for up to three pairs of endings. The values are those of the pair with the highest work of separation less the cost of its two cuts, which is the potential's less what the bare slabs gain in DFT. That pair's bare film is then compared, by its shape, with a table, made once beforehand, of the substrates that this library's calculations relaxed for the same cut of its face. Here the most like of them lies clearly above the lowest in a cell that tiles this one, of those with no more paired anions. So the film is also started from that lowest slab, strained to fit, and relaxed and run in the same way as the search's. It ends 0.06 J/m² lower, so the work of separation, the film's bare levels and the dipole are that film's. The field that carries the film's band edges to the interface in the joined cell is still fitted with the search's own film. Band edges are those of the unstrained bulk crystals in HSE06, plus any spin–orbit shift, lined up by the atoms' potentials in each slab's middle, and followed to the interface along any field there. The spin–orbit shifts of Hg₃S₂Cl₂ and LaCuOS are from r²SCAN in VASP.", "check_against_measurements": {"summary": "The valence offsets were compared with published measurements on 103 pairs, whatever face was measured, and the conduction offsets on 40, many of them derived from measured gaps. They were 0.91 and 0.93 eV off (root mean square). Half of the valence offsets were within 0.38 eV, but 19 missed by over 1 eV, and the worst by 3.9 eV. Sorted afterwards, those with a face that is said to be made neutral by a partly filled plane, or with a warning of a field, did no better than predicting no change, and those with a gap of over 6 eV were about 1.2 eV off. The work and the dipole are unchecked. About a fifth of the library was added after this comparison: most of its magnets, ordered alloys and semimetals, every crystal of over 24 atoms, and those with Pr, Nd or a noble gas.", "properties": {"valence offset": {"bar": "missed, with a mean error in a change of 0.92 eV, against a bar of 0.35 and 1.76 for predicting no change", "least_change_taken_as_resolved": "0.95 eV"}, "conduction offset": {"bar": "missed, with a mean error in a change of 0.70 eV, against a bar of 0.35 and 1.42 for predicting no change", "least_change_taken_as_resolved": "0.95 eV"}}}, "warnings": ["Nothing tests how far the two crystals would react in time, or whether this interface could be grown. Other faces, endings or oxygen contents can give very different values."], "caution": "Some of these results are doubtful; see the notes after them.", "substrate": {"formula": "Hg3S2Cl2", "space_group": "I2_13", "lattice_lengths_A": [8.973, 8.973, 8.973], "face": "(100)", "cells_in_the_ending": 1, "outer_planes_before_relaxing": "Hg₂Cl₄, Hg at 1.9 Å, Hg₂S₂ at 2.3 Å, S₂ at 2.5 Å", "on_the_relaxed_bare_face": "each element's outermost atom lies at a depth of 0.0 Å for Cl, 0.8 Å for Hg and 2.4 Å for S", "hse06_gap_eV": 3.08, "r2scan_rvv10_gap_without_spin_orbit_coupling_eV": 2.38, "spin_orbit_coupling_included": true, "bare_ionisation_energy_eV": 7.7, "bare_electron_affinity_eV": 4.63}, "film": {"formula": "LaCuOS", "space_group": "P4/nmm", "lattice_lengths_A": [3.965, 3.965, 8.464], "face": "(001)", "cells_in_the_ending": 1, "outer_planes_before_relaxing": "Cu, S at 1.3 Å, La at 3.0 Å (the cut goes through a plane of Cu₂, and leaves it partly filled, with Cu)", "on_the_relaxed_bare_face": "each element's outermost atom lies at a depth of 0.0 Å for Cu, 0.1 Å for S, 2.5 Å for La and 3.7 Å for O", "note": "The lattice lengths are the unstrained crystal's, and the bare levels the strained film's.", "hse06_gap_eV": 2.86, "r2scan_rvv10_gap_without_spin_orbit_coupling_eV": 1.91, "spin_orbit_coupling_included": true, "bare_ionisation_energy_eV": 5.74, "bare_electron_affinity_eV": 2.89}, "fit": "5 cells of LaCuOS(001) on 1 of Hg₃S₂Cl₂(100), with [120] along [001], in 80.5 Å² and 190 atoms; the film is strained by +1.2% and +1.2% in the plane and −1.4% along its normal", "values": {"valence_offset_eV": 1.4, "conduction_offset_eV": 1.18, "work_of_separation_J_per_m2": 0.77, "shortest_distance_across_A": 2.25, "interface_dipole_eV": -0.56, "alignment": "staggered (type II), with the lower conduction edge in Hg₃S₂Cl₂ and the higher valence edge in LaCuOS"}, "standard_errors": {}, "definitions": {"valence_offset_eV": "The film's valence edge less the substrate's.", "conduction_offset_eV": "The film's conduction edge less the substrate's.", "work_of_separation_J_per_m2": "The energy to part the interface into two relaxed slabs, with the film still strained.", "shortest_distance_across_A": "The shortest distance between an atom of the substrate and one of the film.", "interface_dipole_eV": "How far joining raises the film's levels against the substrate's, from where a common vacuum level puts them."}, "search": ["the learned potential PET-MAD, with D3's dispersion, relaxed 64 placings of 2 pairs of endings, and has a work of separation of 1.00 J/m² for this one, against its own bare slabs", "Hg₃S₂Cl₂ ends, before relaxing and in one cell of its face, in Hg₂Cl₄, Hg at 1.9 Å, Hg₂S₂ at 2.3 Å, S₂ at 2.5 Å", "LaCuOS ends, before relaxing and in one cell of its face, in Cu, S at 1.3 Å, La at 3.0 Å (the cut goes through a plane of Cu₂, and leaves it partly filled, with Cu)"], "other_endings": ["with Hg₃S₂Cl₂ ending in Hg, Hg₂S₂ at 0.4 Å, S₂ at 0.6 Å, Hg at 1.0 Å, the search's own cells rank 0.04 J/m² behind in the same DFT, and that pair was taken no further"], "bonding": "shortest distance across 2.25 Å (Cu–Cl, the film's atom first); contacts within 1.17 times their covalent radii and 0.7 Å of both atoms' shortest: Cu–Cl 8.7 per nm² at 2.25–2.48 Å, S–Hg 1.2 per nm² at 2.42 Å, Cu–Hg 2.5 per nm² at 2.57–2.59 Å", "structure": {"cell_A": [[8.973, 0.0, 0.0], [0.0, 8.973, 0.0], [0.0, 0.0, 60.48]], "symbols": "Hg S S Hg Hg S S Hg Cl Cl Hg Hg Cl Cl Hg S S Hg Hg S S Hg Cl Cl Hg Hg Cl Cl Hg S S Hg Hg S S Hg Cl Cl Hg Hg Cl Cl Hg S S Hg Hg S S Hg Cl Cl Hg Hg Cl Cl Hg S S Hg Hg S S Hg Cl Cl Hg Hg Cl Cl Cu S La O O La S Cu Cu S La O O La S Cu Cu S La O O La S Cu Cu S La O O La S Cu Cu S La O O La S Cu Cu S La O O La S Cu Cu S La O O La S Cu Cu S La O O La S Cu Cu S La O O La S Cu Cu S La O O La S Cu Cu S La O O La S Cu Cu S La O O La S Cu Cu S La O O La S Cu Cu S La O O La S Cu Cu S La O O La S Cu", "substrate_atoms": 70, "positions_from_the_learned_potential_A": [[2.24, 4.48, 6.96], [8.83, 4.58, 6.93], [4.63, 4.39, 6.93], [8.64, 2.16, 7.12], [4.82, 6.82, 7.12], [8.87, 8.82, 6.97], [4.59, 0.16, 6.99], [2.25, 0.0, 7.09], [2.14, 2.44, 9.15], [2.34, 6.53, 9.15], [8.89, 5.02, 9.36], [4.58, 3.96, 9.36], [6.61, 6.59, 9.42], [6.85, 2.38, 9.42], [6.73, 8.97, 11.09], [4.33, 0.16, 11.42], [0.16, 8.81, 11.42], [4.0, 6.73, 11.58], [0.48, 2.24, 11.58], [4.33, 4.33, 11.74], [0.16, 4.65, 11.74], [6.73, 4.49, 12.06], [6.62, 6.84, 13.72], [6.84, 2.14, 13.72], [4.49, 0.48, 13.82], [0.0, 8.49, 13.82], [2.14, 2.14, 13.93], [2.35, 6.84, 13.93], [2.24, 4.49, 15.58], [8.81, 4.65, 15.91], [4.65, 4.33, 15.91], [8.49, 2.24, 16.06], [4.97, 6.73, 16.06], [8.81, 8.81, 16.22], [4.65, 0.16, 16.22], [2.24, 0.0, 16.55], [2.14, 2.35, 18.2], [2.35, 6.62, 18.2], [0.0, 4.97, 18.31], [4.49, 4.0, 18.31], [6.62, 6.62, 18.41], [6.84, 2.35, 18.41], [6.73, 0.0, 20.07], [4.33, 0.16, 20.39], [0.16, 8.81, 20.39], [4.0, 6.73, 20.55], [0.48, 2.24, 20.55], [4.33, 4.33, 20.71], [0.16, 4.65, 20.71], [6.73, 4.49, 21.03], [6.6, 6.79, 22.79], [6.83, 2.18, 22.72], [4.51, 0.5, 22.77], [8.96, 8.46, 22.75], [2.15, 2.24, 23.04], [2.44, 6.75, 23.1], [2.27, 4.43, 25.13], [8.86, 4.62, 25.23], [4.68, 4.31, 25.4], [8.56, 2.28, 25.0], [4.9, 6.7, 25.09], [8.81, 8.87, 25.11], [4.65, 0.15, 25.15], [2.25, 0.1, 25.33], [2.53, 2.32, 27.42], [1.52, 7.54, 27.62], [8.7, 4.62, 27.92], [5.0, 3.92, 27.84], [5.09, 6.81, 28.03], [6.88, 1.24, 27.82], [3.18, 7.4, 53.55], [1.38, 8.3, 52.8], [2.29, 5.61, 51.05], [3.19, 7.4, 49.83], [0.5, 6.5, 49.81], [1.39, 8.3, 48.58], [2.29, 5.61, 47.0], [3.19, 7.4, 45.67], [0.5, 6.5, 45.68], [1.39, 8.3, 44.35], [2.29, 5.61, 42.75], [3.19, 7.4, 41.5], [0.5, 6.5, 41.5], [1.39, 8.3, 40.26], [2.29, 5.61, 38.65], [3.19, 7.4, 37.33], [0.5, 6.5, 37.33], [1.39, 8.3, 36.01], [2.3, 5.62, 34.33], [3.2, 7.42, 33.17], [0.48, 6.5, 33.19], [1.37, 8.31, 31.92], [2.26, 5.63, 30.44], [0.46, 6.57, 29.43], [8.56, 0.23, 53.55], [6.77, 1.12, 52.8], [7.68, 7.4, 51.05], [8.57, 0.22, 49.83], [5.88, 8.3, 49.81], [6.78, 1.12, 48.58], [7.67, 7.4, 47.0], [8.57, 0.22, 45.67], [5.88, 8.3, 45.68], [6.78, 1.12, 44.35], [7.68, 7.4, 42.75], [8.57, 0.22, 41.5], [5.88, 8.3, 41.5], [6.78, 1.12, 40.26], [7.67, 7.4, 38.65], [8.57, 0.22, 37.33], [5.88, 8.3, 37.33], [6.78, 1.12, 36.01], [7.64, 7.38, 34.35], [8.56, 0.23, 33.24], [5.86, 8.29, 33.13], [6.79, 1.09, 31.89], [7.68, 7.44, 30.44], [6.09, 8.55, 29.24], [1.38, 3.81, 53.55], [8.56, 4.71, 52.8], [0.5, 2.02, 51.05], [1.39, 3.81, 49.83], [7.67, 2.91, 49.81], [8.57, 4.71, 48.58], [0.5, 2.02, 47.0], [1.4, 3.81, 45.67], [7.68, 2.92, 45.68], [8.57, 4.71, 44.35], [0.5, 2.02, 42.75], [1.39, 3.81, 41.5], [7.67, 2.91, 41.5], [8.57, 4.71, 40.26], [0.5, 2.02, 38.65], [1.4, 3.81, 37.33], [7.68, 2.92, 37.33], [8.57, 4.71, 36.01], [0.49, 2.05, 34.35], [1.39, 3.83, 33.17], [7.66, 2.93, 33.11], [8.58, 4.73, 31.83], [0.53, 1.97, 30.44], [7.71, 2.73, 29.39], [6.76, 5.61, 53.55], [4.97, 6.51, 52.8], [5.88, 3.81, 51.05], [6.78, 5.61, 49.83], [4.09, 4.71, 49.81], [4.98, 6.5, 48.58], [5.88, 3.81, 47.0], [6.78, 5.61, 45.67], [4.09, 4.71, 45.68], [4.98, 6.5, 44.35], [5.88, 3.81, 42.75], [6.78, 5.61, 41.5], [4.08, 4.71, 41.5], [4.98, 6.5, 40.26], [5.88, 3.81, 38.65], [6.78, 5.61, 37.33], [4.09, 4.71, 37.33], [4.98, 6.5, 36.01], [5.87, 3.82, 34.32], [6.76, 5.59, 33.11], [4.1, 4.71, 33.1], [4.97, 6.51, 31.8], [5.79, 3.73, 30.14], [3.11, 7.43, 29.3], [4.97, 2.02, 53.55], [3.18, 2.92, 52.8], [4.09, 0.23, 51.05], [4.98, 2.02, 49.83], [2.29, 1.12, 49.81], [3.19, 2.92, 48.58], [4.08, 0.22, 47.0], [4.98, 2.02, 45.67], [2.29, 1.12, 45.68], [3.19, 2.91, 44.35], [4.09, 0.22, 42.75], [4.98, 2.02, 41.5], [2.29, 1.12, 41.5], [3.19, 2.91, 40.26], [4.08, 0.22, 38.65], [4.98, 2.02, 37.33], [2.29, 1.12, 37.33], [3.19, 2.91, 36.01], [4.09, 0.24, 34.34], [4.98, 2.03, 33.12], [2.29, 1.15, 33.17], [3.16, 2.93, 31.84], [4.08, 0.23, 30.33], [2.3, 1.14, 29.32]], "relaxed_positions_A": [[2.24, 4.48, 6.96], [8.83, 4.58, 6.93], [4.63, 4.39, 6.93], [8.64, 2.16, 7.12], [4.82, 6.82, 7.12], [8.87, 8.82, 6.97], [4.59, 0.16, 6.99], [2.25, 0.0, 7.09], [2.14, 2.44, 9.15], [2.34, 6.53, 9.15], [8.89, 5.02, 9.36], [4.58, 3.96, 9.36], [6.61, 6.59, 9.42], [6.85, 2.38, 9.42], [6.73, 8.97, 11.09], [4.33, 0.16, 11.42], [0.16, 8.81, 11.42], [4.0, 6.73, 11.58], [0.48, 2.24, 11.58], [4.33, 4.33, 11.74], [0.16, 4.65, 11.74], [6.73, 4.49, 12.06], [6.62, 6.84, 13.72], [6.84, 2.14, 13.72], [4.49, 0.48, 13.82], [0.0, 8.49, 13.82], [2.14, 2.14, 13.93], [2.35, 6.84, 13.93], [2.24, 4.49, 15.58], [8.81, 4.65, 15.91], [4.65, 4.33, 15.91], [8.49, 2.24, 16.06], [4.97, 6.73, 16.06], [8.81, 8.81, 16.22], [4.65, 0.16, 16.22], [2.24, 0.0, 16.55], [2.14, 2.35, 18.2], [2.35, 6.62, 18.2], [0.0, 4.97, 18.31], [4.49, 4.0, 18.31], [6.62, 6.62, 18.41], [6.84, 2.35, 18.41], [6.73, 0.0, 20.07], [4.33, 0.16, 20.39], [0.16, 8.81, 20.39], [4.0, 6.73, 20.55], [0.48, 2.24, 20.55], [4.33, 4.33, 20.71], [0.16, 4.65, 20.71], [6.73, 4.49, 21.03], [6.59, 6.78, 22.76], [6.84, 2.17, 22.69], [4.5, 0.47, 22.77], [8.95, 8.48, 22.76], [2.14, 2.25, 23.01], [2.41, 6.74, 23.06], [2.26, 4.45, 25.12], [8.85, 4.63, 25.24], [4.67, 4.29, 25.39], [8.54, 2.29, 25.0], [4.87, 6.69, 25.09], [8.79, 8.88, 25.11], [4.65, 0.14, 25.14], [2.24, 0.1, 25.34], [2.44, 2.27, 27.33], [1.63, 7.26, 27.43], [8.77, 4.56, 27.92], [4.99, 3.92, 27.82], [5.15, 6.82, 27.98], [6.86, 1.27, 27.71], [3.17, 7.42, 53.59], [1.37, 8.32, 52.84], [2.29, 5.62, 51.09], [3.18, 7.42, 49.87], [0.49, 6.52, 49.85], [1.39, 8.31, 48.61], [2.28, 5.62, 47.03], [3.18, 7.42, 45.71], [0.49, 6.52, 45.71], [1.39, 8.31, 44.39], [2.29, 5.62, 42.79], [3.18, 7.41, 41.54], [0.49, 6.52, 41.54], [1.39, 8.31, 40.3], [2.28, 5.62, 38.69], [3.18, 7.42, 37.37], [0.49, 6.52, 37.37], [1.39, 8.31, 36.05], [2.3, 5.62, 34.38], [3.2, 7.42, 33.18], [0.48, 6.51, 33.21], [1.37, 8.32, 31.95], [2.25, 5.65, 30.37], [0.46, 6.61, 29.36], [8.55, 0.24, 53.59], [6.76, 1.14, 52.84], [7.67, 7.42, 51.09], [8.56, 0.24, 49.87], [5.87, 8.31, 49.85], [6.77, 1.13, 48.61], [7.67, 7.42, 47.03], [8.57, 0.24, 45.71], [5.87, 8.31, 45.71], [6.77, 1.13, 44.39], [7.67, 7.42, 42.79], [8.57, 0.24, 41.54], [5.87, 8.31, 41.54], [6.77, 1.13, 40.3], [7.67, 7.42, 38.69], [8.57, 0.24, 37.37], [5.87, 8.31, 37.37], [6.77, 1.13, 36.05], [7.65, 7.38, 34.4], [8.55, 0.24, 33.25], [5.87, 8.29, 33.16], [6.79, 1.1, 31.93], [7.68, 7.48, 30.36], [6.1, 8.61, 29.16], [1.37, 3.83, 53.59], [8.55, 4.73, 52.84], [0.49, 2.03, 51.09], [1.39, 3.83, 49.87], [7.67, 2.93, 49.85], [8.57, 4.72, 48.61], [0.49, 2.03, 47.03], [1.39, 3.83, 45.71], [7.67, 2.93, 45.71], [8.57, 4.72, 44.39], [0.49, 2.03, 42.79], [1.39, 3.83, 41.54], [7.67, 2.93, 41.54], [8.57, 4.72, 40.3], [0.49, 2.03, 38.69], [1.39, 3.83, 37.37], [7.67, 2.93, 37.37], [8.57, 4.72, 36.05], [0.49, 2.05, 34.4], [1.39, 3.84, 33.18], [7.66, 2.94, 33.13], [8.6, 4.74, 31.87], [0.53, 2.0, 30.38], [7.69, 2.7, 29.33], [6.76, 5.62, 53.59], [4.96, 6.52, 52.84], [5.88, 3.83, 51.09], [6.77, 5.62, 49.87], [4.08, 4.72, 49.85], [4.98, 6.52, 48.61], [5.87, 3.83, 47.03], [6.77, 5.62, 45.71], [4.08, 4.72, 45.71], [4.98, 6.52, 44.39], [5.87, 3.83, 42.79], [6.77, 5.62, 41.54], [4.08, 4.72, 41.54], [4.98, 6.52, 40.3], [5.87, 3.83, 38.69], [6.77, 5.62, 37.37], [4.08, 4.72, 37.37], [4.98, 6.52, 36.05], [5.87, 3.83, 34.36], [6.76, 5.6, 33.12], [4.1, 4.72, 33.11], [4.98, 6.52, 31.83], [5.79, 3.72, 30.1], [3.09, 7.45, 29.2], [4.96, 2.03, 53.59], [3.17, 2.93, 52.84], [4.08, 0.24, 51.09], [4.98, 2.03, 49.87], [2.28, 1.13, 49.85], [3.18, 2.93, 48.61], [4.08, 0.24, 47.03], [4.98, 2.03, 45.71], [2.28, 1.13, 45.71], [3.18, 2.93, 44.39], [4.08, 0.24, 42.79], [4.98, 2.03, 41.54], [2.28, 1.13, 41.54], [3.18, 2.93, 40.3], [4.08, 0.24, 38.69], [4.98, 2.03, 37.37], [2.28, 1.13, 37.37], [3.18, 2.93, 36.05], [4.08, 0.24, 34.38], [4.98, 2.04, 33.14], [2.29, 1.16, 33.19], [3.16, 2.94, 31.88], [4.07, 0.22, 30.24], [2.28, 1.16, 29.28]], "largest_force_eV_per_A": 0.073}, "notes_on_the_results": {"warnings": ["LaCuOS's bare levels, and so the dipole, are those of its partly filled plane, and may be far from a real surface's. So may the line-up, where the crystals hardly bond.", "The joined cell has next to no gap in r²SCAN, so the offsets depend on how the states there are filled.", "The joined cell has rearranged, moving an atom of Cl in Hg₃S₂Cl₂ by 1.6 Å and an atom of Cu in LaCuOS by 2.9 Å, and another search could end elsewhere.", "Alone, the slab of Hg₃S₂Cl₂ has rearranged, moving an atom of Hg by 1.4 Å. Its bare levels are that slab's, and the work is measured against it.", "Alone, the slab of LaCuOS has rearranged, moving an atom of Cu by 3.0 Å. Its bare levels are that slab's, and the work is measured against it.", "The joined cell is the search's own, and wasn't started again from the lower bare film, so it may not be the lowest. A lower one would have a higher work, and could have another line-up and dipole.", "The comparison with measurements had each search's own bare slabs and joined cell, so it doesn't test a work that is found this way."]}, "run_times": ["structure search with the learned potential PET-MAD and D3 (190 atoms): 581 s on 16 vCPUs (AMD EPYC).", "r²SCAN+rVV10 potentials and edges of a bulk crystal in our DFT code, 2 runs (8 to 14 atoms): 4 to 8 s each on 16 vCPUs (AMD EPYC).", "HSE06 band edges of a bulk crystal in our DFT code, 2 runs (8 to 14 atoms): 9 to 32 s each on 16 vCPUs (AMD EPYC).", "r²SCAN+rVV10 relaxation of a slab in our DFT code, 5 runs (70 to 190 atoms): 64 to 2,166 s each on 16 vCPUs (Intel Xeon).", "r²SCAN+rVV10 single point of a slab in our DFT code, 2 runs (190 atoms): 432 to 542 s each on 60 vCPUs (Intel Xeon).", "r²SCAN+rVV10 single point of a slab in our DFT code, 3 runs (70 to 120 atoms): 138 to 734 s each on 16 vCPUs (Intel Xeon).", "r²SCAN+rVV10 relaxation of the film that starts from the table's slab in our DFT code (120 atoms): 146 s on 16 vCPUs (Intel Xeon).", "r²SCAN+rVV10 single point of the film that starts from the table's slab in our DFT code (120 atoms): 655 s on 16 vCPUs (Intel Xeon).", "HSE06 band edges of Hg₃S₂Cl₂, at listed points and over the zone, in our DFT code (14 atoms): 29 s on 16 vCPUs (AMD EPYC).", "HSE06 band edges of LaCuOS, at listed points and over the zone, in our DFT code (8 atoms): 12 s on 16 vCPUs (Intel Xeon)."]}